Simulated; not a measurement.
{"formula": "Ca3InSb3", "space_group": "Pnma", "property": "Bader charges", "method": {"name": "r²SCAN+rVV10, with Bader's analysis of the density", "program": "our DFT code", "known_error": "In our tests on over 100 crystals, our DFT code's and VASP's mean charges of an element differed by 0.01 e in the median, and by about 0.3 e at most, in perchlorates, where our DFT code's match a calculation with all the electrons."}, "notes": ["Sites are numbered by element in the order of the structure's list, and are given only where an element's atoms differ by 0.05 e or more.", "A Bader charge is not an oxidation state: in a salt it's usually smaller, and in an alloy it also counts how the atoms share the space.", "Our own script averages the atoms' charges, and gives any maximum of the density on a bond between two like atoms of a non-metal or metalloid to those atoms.", "The values leave out spin–orbit coupling.", "The remaining notes are on the crystal's structure and ground state.", "The ground state's band edges weren't searched for again with spin–orbit coupling, so its gap with that may be too wide. The ground state's two gaps alone don't show whether spin–orbit coupling has inverted the bands.", "With spin–orbit coupling a gap in r²SCAN+rVV10 is usually too narrow, unless the bands are inverted, so it needn't be nearer the real one than the gap without."], "caution": "The crystal's structure or ground state is in some doubt; see the notes after the results.", "values": {"mean_charges_e": {"Ca": 1.42, "In": 0.3, "Sb": -1.52}, "charges_of_unlike_sites_e": {"Sb1": -1.35, "Sb2": -1.6, "Sb3": -1.59}, "mean_basin_volumes_Å3": {"Ca": 15.5, "In": 24.9, "Sb": 47.4}}, "structure": {"cell": {"a": 13.027, "b": 4.551, "c": 14.408}, "sites": [["Ca", "4c", 0.0558, 0.25, 0.1129], ["Ca", "4c", 0.2713, 0.25, 0.2817], ["Ca", "4c", 0.3447, 0.25, 0.0012], ["In", "4c", 0.0629, 0.25, 0.7009], ["Sb", "4c", 0.0487, 0.25, 0.3614], ["Sb", "4c", 0.115, 0.25, 0.8946], ["Sb", "4c", 0.2644, 0.25, 0.6204]], "relaxed_in": "r²SCAN+rVV10", "starting_structure": "a guess, made by putting other elements into another crystal's structure, and relaxing or resizing it with learned potentials"}, "ground_state": {"method": "r²SCAN+rVV10", "program": "our DFT code", "energy_above_hull_meV_per_atom": 0, "magnetic_order": "none"}, "notes_on_the_results": {"notes": ["The remaining notes are on the crystal's structure and ground state.", "In r²SCAN+rVV10, a gap as narrow as this crystal's is often half the real one, or less."]}, "run_times": {"this_property": ["Our DFT code, r²SCAN+rVV10 single point with Bader charges (28 atoms, 60 k-points): 35 s on 16 vCPUs (AMD EPYC)."]}}